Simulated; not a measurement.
{"property": "segregation of a dopant, solute or vacancy to a planar fault", "host": "GaN", "host_structure": "wurtzite", "fault": "extrinsic stacking fault on (0 0 0 1)", "guest": "O on a site of N, at a charge of +1", "series": ["Guests on sites of N at the extrinsic stacking fault on (0 0 0 1) in wurtzite GaN"], "definition": "A segregation energy is that of the cell with the guest at a site, less that with it at the reference, 13.9 Å from the fault's middle. A negative one means that the fault binds the guest. The cell has a uniform background of opposite charge, and no free carriers. The record is for this charge alone, which needn't be the stable one. The fault is polar: in r²SCAN an electron's potential energy steps by −0.287 eV across it, as the height rises towards the cation face. So a positive guest lies 0.287 eV higher anywhere above the fault, until free carriers screen the step. Its energies are shifted to count from the crystal on the other side, with the repeated cell's own field taken out. Every method takes r²SCAN's step, so they agree more than they otherwise would.", "method": "r²SCAN, with plane waves and PAW, in a fixed periodic cell of 264 sites, in which the faults lie 29 Å apart and the guest 11.0 Å from its images. The learned potential PET-MAD, which knows no charge, relaxed 24 starts, with the guest or its neighbours pushed off each site. r²SCAN relaxed every atom, from each ideal site, shaken and without symmetry. The plane waves faded out smoothly about a cutoff of 540 eV, with Gaussian smearing of 0.01 eV, and energies are taken to zero width. The k-mesh was 2×2×1, shifted off Γ. The DFT code's search for lower electronic states ran on each final structure, and included magnetic ones. HSE06 and PBEsol repeated the main sites as single points on r²SCAN's structures, at 510 and 510 eV. The structures were scaled by 1.000 for PBEsol, which brings the pure host to that functional's own volume. There is no spin–orbit coupling, and no vibration or temperature. Neighbours are listed out to 2.37 Å, or to 1.22 times the nearest one's distance if that is more.", "known_errors": "No segregation energy has been checked against a measurement. Wider or longer cells moved ten guests' energies by 0.003 eV (3%) on average, and at most by 0.019. A search with about three times the starts, and harder shakes, changed one of 32 cases drawn at random by over 0.01 eV: an interstitial H, by 0.08. None of those guests had a lone pair.", "segregation_energy_on_the_site_nearest_the_fault's_middle_eV": {"r2SCAN": 0.181, "HSE06": 0.181, "PBEsol": 0.178}, "agreement": "The methods agree on the sign. They span 0.003, or 2% of their mean size.", "lowest_site_near_the_fault": {"height_ang": -4.21, "segregation_energy_eV": {"r2SCAN": 0.005, "HSE06": -0.006, "PBEsol": 0.011}}, "sites": [{"height_ang": 0.98, "segregation_energy_eV": {"r2SCAN": 0.181, "HSE06": 0.181, "PBEsol": 0.178}, "r2SCAN": {"without_the_guest": {"stacking": "cubic", "neighbours_ang": "3 Ga at 1.947, 1 Ga at 1.953", "bader_charge_e": -1.66}, "neighbours_ang": "3 Ga at 2.028, 1 Ga at 2.047", "move_off_the_site_ang": 0.0, "bader_charge_e": -1.34, "gap_on_a_mesh_that_misses_the_band_edges_eV": 2.56}}, {"height_ang": -1.62, "segregation_energy_eV": {"r2SCAN": 0.086, "HSE06": 0.076, "PBEsol": 0.089}, "r2SCAN": {"without_the_guest": {"stacking": "cubic", "neighbours_ang": "3 Ga at 1.947, 1 Ga at 1.954", "bader_charge_e": -1.66}, "neighbours_ang": "3 Ga at 2.028, 1 Ga at 2.051", "move_off_the_site_ang": 0.0, "bader_charge_e": -1.34, "gap_on_a_mesh_that_misses_the_band_edges_eV": 2.63}}, {"height_ang": 3.57, "segregation_energy_eV": {"r2SCAN": 0.274}, "r2SCAN": {"without_the_guest": {"stacking": "cubic", "neighbours_ang": "3 Ga at 1.948, 1 Ga at 1.953", "bader_charge_e": -1.66}, "neighbours_ang": "3 Ga at 2.029, 1 Ga at 2.047", "move_off_the_site_ang": 0.0, "bader_charge_e": -1.34, "gap_on_a_mesh_that_misses_the_band_edges_eV": 2.54}}, {"height_ang": -4.21, "segregation_energy_eV": {"r2SCAN": 0.005, "HSE06": -0.006, "PBEsol": 0.011}, "r2SCAN": {"without_the_guest": {"stacking": "hexagonal", "neighbours_ang": "3 Ga at 1.946, 1 Ga at 1.952", "bader_charge_e": -1.66}, "neighbours_ang": "3 Ga at 2.028, 1 Ga at 2.042", "move_off_the_site_ang": 0.01, "bader_charge_e": -1.34, "gap_on_a_mesh_that_misses_the_band_edges_eV": 2.71}}, {"height_ang": -11.99, "segregation_energy_eV": {"r2SCAN": 0.001}, "r2SCAN": {"without_the_guest": {"stacking": "hexagonal", "neighbours_ang": "4 Ga at 1.948", "bader_charge_e": -1.67}, "neighbours_ang": "3 Ga at 2.029, 1 Ga at 2.043", "move_off_the_site_ang": 0.01, "bader_charge_e": -1.35, "gap_on_a_mesh_that_misses_the_band_edges_eV": 2.77}}, {"height_ang": 13.94, "role": "the reference", "stands_at_eV": 0.287, "r2SCAN": {"without_the_guest": {"stacking": "hexagonal", "neighbours_ang": "4 Ga at 1.948", "bader_charge_e": -1.67}, "neighbours_ang": "3 Ga at 2.029, 1 Ga at 2.043", "move_off_the_site_ang": 0.01, "bader_charge_e": -1.35, "gap_on_a_mesh_that_misses_the_band_edges_eV": 2.7}}], "clean_fault_r2SCAN": {"energy_mJ_per_m2": 78.7, "expansion_along_the_normal_ang": 0.013, "volume_for_each_site_ang3": 11.38}, "perfect_crystal_r2SCAN": {"space_group": "P6_3mc (186)", "unstrained_cell_to_which_the_indices_refer": {"a_ang": 3.184, "b_ang": 3.184, "c_ang": 5.184, "alpha": 90.0, "beta": 90.0, "gamma": 120.0}, "bulk_modulus_at_fixed_shape_and_sites_GPa": 197, "unstrained_gap_eV": 2.37}, "structures_r2SCAN": {"about": "The atoms are those nearest the guest, in Å from it, with z along the fault's normal.", "cell_ang": [[9.551, -5.514, 0.0], [0.0, 11.029, 0.0], [0.0, 0.0, 28.526]], "at_a_height_of_0.98_ang": ["O 0.000 0.000 0.000", "Ga 1.659 0.957 0.668", "Ga 0.000 -1.915 0.667", "Ga -1.658 0.957 0.668", "Ga 0.001 -0.001 -2.047", "N 1.583 0.913 2.584", "N 0.000 -1.828 2.584", "N -1.582 0.913 2.584", "N -1.590 -0.919 -2.586", "N 0.001 1.836 -2.586", "N 1.584 2.750 -0.008", "N 1.591 -0.919 -2.587", "N -3.173 -0.005 -0.008", "N -1.582 2.750 -0.008", "N 3.174 -0.005 -0.008", "N -1.590 -2.747 -0.008", "N 1.591 -2.747 -0.008"], "at_the_reference": ["O 0.000 0.000 0.000", "Ga -1.659 0.958 0.669", "Ga 0.000 -1.915 0.669", "Ga 1.659 0.958 0.669", "Ga 0.000 0.000 -2.043", "N -1.592 0.919 -2.574", "N 0.000 -1.838 -2.575", "N 1.592 0.919 -2.574", "N -1.585 0.915 2.586", "N 0.000 -1.830 2.586", "N 1.585 0.915 2.586", "N 1.582 2.752 -0.002", "N 3.174 -0.006 -0.002", "N -1.592 -2.746 -0.002", "N 1.592 -2.746 -0.002", "N -3.174 -0.006 -0.002", "N -1.582 2.752 -0.002", "Ga 0.000 0.000 3.252"]}, "run_times": ["r²SCAN relaxation of the perfect crystal, in the DFT code (4 atoms): 12 s on 8 vCPUs (AMD EPYC).", "r²SCAN relaxation of a fault, with single points of it and of the perfect crystal, in the DFT code, 2 runs (22 to 42 atoms): 70 to 102 s each on 16 vCPUs (AMD EPYC).", "a search of a guest's sites and forms on the learned potential PET-MAD (264 atoms): 183 s on 16 vCPUs (AMD EPYC).", "r²SCAN runs of the wide cell without a guest, in the DFT code, 2 runs (264 atoms): 44 to 280 s each on 16 vCPUs (AMD EPYC).", "r²SCAN relaxation and single point of a guest at one site, in the DFT code, 6 runs (264 atoms): 416 to 1,198 s each on 16 vCPUs (AMD EPYC, Intel Xeon).", "HSE06 single points on r²SCAN's structures, in the DFT code (264 atoms): 8,360 s on 32 vCPUs (Intel Xeon).", "PBEsol search for the perfect crystal's volume, in the DFT code (4 atoms): 4 s on 8 vCPUs (AMD EPYC).", "PBEsol single points on r²SCAN's structures, in the DFT code, 4 runs (264 atoms): 343 to 487 s each on 16 vCPUs (Intel Xeon 6975P-C, Intel Xeon Platinum 8488C)."]}